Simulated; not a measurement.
{"film": "amorphous In–Ga–Zn oxide (In:Ga:Zn = 1:1:2)", "defect": "one Cl in place of an O", "series": "Cl atoms in place of O in amorphous In–Ga–Zn oxide (In:Ga:Zn = 1:1:2), from site to site", "method": "Plane-wave PAW DFT in our DFT code, at the one k-point (¼, ¼, ¼) and at the film's own fixed lattice. r²SCAN found the structures, with the middle of a smooth cutoff at 330 eV in the searches and then at 540 eV. HSE06, DD-PBE0 and HISS are single points at those structures, at 510 eV. DD-PBE0 has 1/ε∞ = 0.28 of exact exchange, by the film's calculated ε∞, and HISS is a double range-separated hybrid. An even number of electrons was relaxed without spin, and then tested for a lower magnetic state in r²SCAN, but not in the hybrids. \"HSE06, relaxed\" is no single point, but has each structure converged again in HSE06. At each charge DFT relaxed starting structures about the site. Where a first round of those gave a form of the wanted sort, with an even number of electrons, a learned potential proposed more. The lowest form of that sort was taken, which needn't be the lowest in the cell. Where hops were searched, it then settled, step by step, into any lower minimum that it reaches with its charge kept, either over less than 0.2 eV or, if that minimum is no hop away, by a way no higher than its lowest hop. The film wasn't annealed about it. At +1 it's the ion Cl⁻ at the chosen O's site, or within 2.5 Å of it. At −1, r²SCAN searched for a form that traps two further electrons on metals, of which one lies within 4.2 Å of that site or of the ion. Where there is none, or the level (+1/−1) lies over the conduction edge, it's a shallow donor as far as this search shows, and any such trap is at most metastable. Its starts had the ion at or beside its site, so that form and level are for an ion that has had no time to diffuse away. Parting into a neutral vacancy and a distant ion is often lower, and is estimated apart, where both were calculated. That adds the vacancy's formation energy to that of the added ion that is its cell's lowest in r²SCAN, with no interaction or barrier. Charge 0 wasn't searched, since all three traps of one electron that we tested gave it to the band in a larger cell. A hop moves the defect by over 1.5 Å, or changes which anions are bonded to each other. It keeps its charge all the way, and in r²SCAN has a barrier back of at least 0.15 eV. Ways on which the charge leaves for a band weren't aimed at, and don't count. A move of under 2.5 Å counts only if the ion both loses a metal and gains one. Changing places with an O was hardly searched. A hop may only cross the void that it's in, and leaving that can take several times as much, so the lowest doesn't show how mobile it is. Its hops were aimed at places between the film's atoms. Most leave its own site vacant, though an O may move in. Those by way of a second vacancy, which may be far lower, weren't searched. A hop's barrier is r²SCAN's highest saddle over the start, with no zero-point energy or correction for images. Where it has several, those within 0.1 eV of that one were tested too, and some lower ones, as where its prefactor is large. Its rate adds the waiting time over any of them that lengthens the wait by a quarter or more in some method. An untested one may still be the slowest. A rate is along that one way, and counts no time in any minimum but the start. A hop's end may fall further. A single hop may be undone, so these aren't the activation energies of diffusion. Climbing-image nudged elastic bands (NEBs) ran towards the likeliest neighbouring minima. A saddle was sought at each hump, and any that converged was relaxed down both sides, until saddles, or NEBs with no hump, joined the two ends, or a few rounds had run. The lowest hops found are given, with each sort of end in turn. Rates are from harmonic transition-state theory with quantum modes and no thermal expansion, times Skodje and Truhlar's tunnelling factor for a parabolic barrier. A prefactor is one saddle's rate divided by exp(−barrier/kT), so it includes the zero-point energy, which the barrier leaves out. Every method's rate has r²SCAN's prefactor, in which any other mode within 15 cm⁻¹ of zero counts as 15. The modes are the whole cell's, at the lower cutoff. Structures and charges are r²SCAN's. A way that was still unjoined after a few rounds of NEBs was dropped, unless those put it under every joined hop, in which case more were run. In, Ga and Zn count as bonded to O, F or N within 2.65, 2.35 and 2.5 Å, and to Cl within 0.35 more. Two anions are bonded within 2.1 Å, or 2.3 with Cl. A metal's count of O leaves out an added O₂. Its bond to O is broken or made if it passes that length by 0.15 Å on both sides.", "film's_making": "The film is modelled by 8 cubic, periodic and stoichiometric cells of 162 atoms, with no surface and no hydrogen of their own. A learned potential cooled each from a melt, at 30 K/ps from 1,900 to 700 K, at no pressure. Most compositions were cooled more slowly, but those like this one then tend to crystallise. r²SCAN relaxed the cells to zero pressure, though a cube keeps a shear stress of about 1 GPa, and aged them: it put a vacancy (neutral, and +2) or a proton at each O, or a hydride beside each metal atom, relaxed, undid that and relaxed again, and kept any form that was over 0.04 eV lower with no O–O or metal–metal bond. A wider search can still find lower ones. A sputtered or ALD film isn't made so, and its structure may differ.", "known_errors": "At 14 sites of seven such defects in two compositions, r²SCAN's search was repeated with about twice the starts and paths. Two, of F and Cl in an O's place, found lower starts and hadn't ended. Of the others' 14 lowest barriers, eight stayed within 0.05 eV, and six fell, by 3 to 23%, so a lower hop is often missed. Converged again in cells four times as large, in r²SCAN at the lower cutoff, 13 barriers moved by 0.06 eV (root mean square; 4% of their mean), and one of them by about 20%. Another, which moves 26 atoms, didn't converge there. At the same structures, 94 r²SCAN barriers, none of them O₂'s, differed in VASP by 0.05 eV (root mean square; 4% of their mean), and the oxide ion's by 9%. Against the RPA at the same structures, 131 barriers of F, Cl, N₂ and the oxide ion differed by 8% in r²SCAN, 4% in HSE06, 5% in DD-PBE0 and 14% in HISS (root mean squares, over their mean of 1.3 eV). These defects' prefactors weren't tested, and nor was the harmonic approximation.", "lab_check": "We know of no measured barrier or rate that is surely this defect's, so these values are unchecked.", "cell": {"atoms": "In18 Ga18 Zn36 O90", "side_Å": 12.61, "film's_density_g/cm³": 5.67}, "site": "cell 3, site 109 (In2Zn2), an O that was chosen at random, apart from its cell's others", "charges": [{"charge": "+1", "start": {"it_is": "a chloride ion", "its_anions": [{"atom": "Cl", "its_metals_(and_how_many_O_each_has)": "In at 2.50 Å (4 O), In at 2.56 Å (5 O), Zn at 2.63 Å (3 O)", "Bader_charge_e": -0.65}]}, "search": "36 relaxations at neighbouring places, 37 NEBs and 18 saddles, some of which may be the same", "hops": [{"hop": "Cl moves to another place", "its_move_Å": 2.39, "its_metals": {"kept": "InZn", "lost": "In", "gained": "InZn2"}, "from_its_site_at_the_start_and_the_end_Å": [0.3, 2.5], "an_O_ends_within_1_Å_of_where_it_was": false, "saddles_on_the_way": 3, "film's_change": {"furthest_move": "Cl by 2.39 Å", "move_over_0.5_Å": "1 Cl, 5 O, 6 Zn, 1 In and 3 Ga", "bonds_broken": "2 In–O, 3 Ga–O and 5 Zn–O", "bonds_made": "3 In–O, 2 Ga–O and 7 Zn–O"}, "saddle": {"its_unstable_mode_moves_most": "O", "its_anions": [{"atom": "Cl", "its_metals_(and_how_many_O_each_has)": "Zn at 2.35 Å (4 O), In at 2.50 Å (4 O), Zn at 2.57 Å (5 O), Zn at 2.83 Å (4 O)", "Bader_charge_e": -0.66}], "moving_O's_metals": "Ga at 1.87 Å (4 O), Zn at 1.91 Å (4 O), In at 2.60 Å (6 O)", "atoms_within_3.5_Å_of_the_moving_O_xyz": "O 0.00 0.00 0.00; Ga -1.39 -1.12 0.54; Zn 1.50 0.74 0.92; Ga 1.93 -0.92 -1.02; O -2.12 -0.49 -1.09; In -1.87 1.62 -0.79; O 2.33 0.94 -0.91; Cl -0.16 1.00 2.56; O 0.85 -2.29 -1.66; O 2.66 -1.19 0.70; O -1.29 -2.94 0.26; O -0.60 1.90 -2.57; Zn -1.25 -2.35 -2.00; O -2.57 -0.93 1.97; Zn 1.50 2.03 -2.32", "imaginary_wavenumber_cm⁻¹": 138}, "end": {"it_is": "a chloride ion", "its_anions": [{"atom": "Cl", "its_metals_(and_how_many_O_each_has)": "Zn at 2.57 Å (4 O), Zn at 2.59 Å (3 O), In at 2.62 Å (4 O), Zn at 2.67 Å (4 O), In at 2.93 Å (6 O)", "Bader_charge_e": -0.66}]}, "end_over_the_start_eV": {"r²SCAN": 2.36, "HSE06": 2.36, "DD-PBE0": 2.36, "HISS": 2.46, "HSE06, relaxed": 2.35}, "barrier_eV": {"r²SCAN": 2.7, "HSE06": 2.78, "DD-PBE0": 2.81, "HISS": 3.07, "HSE06, relaxed": 2.76}, "barrier's_range_across_methods": {"eV": 0.37, "percent_of_their_mean": 13}, "zero-point_change_eV": -0.04, "rates": {"100 °C": {"prefactor_THz": 26.0, "log10_of_the_rate_per_second": {"r²SCAN": -23.1, "HSE06": -24.1, "DD-PBE0": -24.6, "HISS": -28.1, "HSE06, relaxed": -23.9}, "range_in_decades": 5.0}, "250 °C": {"prefactor_THz": 23.0, "log10_of_the_rate_per_second": {"r²SCAN": -12.7, "HSE06": -13.4, "DD-PBE0": -13.7, "HISS": -16.2, "HSE06, relaxed": -13.3}, "range_in_decades": 3.6}, "400 °C": {"prefactor_THz": 22.0, "log10_of_the_rate_per_second": {"r²SCAN": -6.9, "HSE06": -7.4, "DD-PBE0": -7.7, "HISS": -9.6, "HSE06, relaxed": -7.3}, "range_in_decades": 2.8}}, "notes": ["Much of the cell rearranges on the way, so its barrier and prefactor may depend strongly on the cell's size."]}], "barriers_of_the_other_hops_that_were_found,_in_r²SCAN_at_the_lower_cutoff_eV": [3.67], "notes": ["While its hops were searched, it settled 0.11 eV under the first search's lowest form, in r²SCAN, and they start from there.", "r²SCAN's search also met a minimum 0.62 eV under the start, with the defect 2.8 Å away and 12 of the atoms moved by over 0.5 Å."]}], "note_on_the_runs": "A run of rough relaxations has up to four, with the time of all and the steps of the longest.", "run_times": ["rough r²SCAN relaxations of a search, in our DFT code, 10 runs (162 atoms): 235 to 3,092 s each on 4 vCPUs (AMD EPYC, Intel Xeon).", "rough r²SCAN bands, with their saddles and descents, in our DFT code, 37 runs (162 atoms): 334 to 2,722 s each on 4 vCPUs (AMD EPYC, Intel Xeon).", "r²SCAN saddle search and single point, in our DFT code (162 atoms): 177 s on 8 vCPUs (AMD EPYC).", "single points in HSE06, DD-PBE0, HISS, with the search for lower states, in our DFT code, 2 runs (162 atoms): 44 to 63 s each on one H100.", "HSE06 saddle search and single point, in our DFT code (162 atoms): 32 s on one H100.", "r²SCAN relaxation and single point, in our DFT code (162 atoms): 149 s on 8 vCPUs (AMD EPYC).", "HSE06 relaxation and single point, in our DFT code (162 atoms): 27 s on one H100.", "the whole cell's rough r²SCAN force constants, by finite differences, in our DFT code, 2 runs (162 atoms): 171 to 175 s each on one H100."]}